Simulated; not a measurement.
{"formula": "Ta3Nb4Ni6", "space_group": "R-3m", "property": "plasma frequency and Fermi velocity", "method": {"name": "r²SCAN", "program": "The DFT code and BoltzTraP2 26.3.1", "known_error": "In our tests on 28 metals, its plasma frequencies missed the measured ones by 13% in the median and were mostly too high, most of all in the magnets Fe and FeSn, at 1.7 and 2.6 times the measured."}, "notes": ["BoltzTraP2 interpolated the bands from 6944 irreducible k-points. The sums over the Fermi surface are at 300 K, without spin–orbit coupling. The plasma frequency is Drude's, unscreened. All electrons are taken to have one mean free path λ, which isn't calculated. Correlations that make electrons heavier are left out."], "values": {"plasma_frequency_eV": 2.74, "rms_fermi_velocity_1e5_m_per_s": 1.98, "resistivity_times_mean_free_path_1e-16_ohm_m2": 14.2, "lowest_plasma_frequency_eV": 2.55, "highest_plasma_frequency_eV": 3.09, "resistivity_times_mean_free_path_along_best_axis_1e-16_ohm_m2": 11.5, "resistivity_times_mean_free_path_along_worst_axis_1e-16_ohm_m2": 16.1}, "structure": {"cell": {"a": 4.914, "c": 26.626}, "sites": [["Ta", "3a", 0, 0, 0], ["Ta", "6c", 0, 0, 0.1646], ["Nb", "6c", 0, 0, 0.3468], ["Nb", "6c", 0, 0, 0.4518], ["Ni", "18h", 0.1637, 0.8363, 0.7452]], "relaxed_in": "r²SCAN", "starting_structure": "a guess, made by putting other elements into another crystal's structure, and relaxing or resizing it with learned potentials"}, "ground_state": {"method": "r²SCAN", "program": "dft", "energy_above_hull_meV_per_atom": 2, "magnetic_order": "none"}, "notes_on_the_results": {"notes": ["The plasma frequency is 2.55 eV in the ab plane and 3.09 along c, with a root mean square of 2.74. On their own k-mesh, these sums have 1.05 states per eV and atom at the Fermi level.", "The resistivity times λ is 16.1 × 10⁻¹⁶ Ω m² in the ab plane and 11.5 along c, with a harmonic mean of 14.2."]}, "run_times": {"this_property": ["r²SCAN single point with band energies (13 atoms, 256 k-points, bands at 50 k-points): 25 s on 4 vCPUs (AMD EPYC).", "r²SCAN single point with band energies, 21 runs (13 atoms, 256 k-points): from 13 s (bands at 132 k-points) to 36 s (bands at 772 k-points) on 16 vCPUs (AMD EPYC), summing to 9.1 min.", "BoltzTraP2, band interpolation and Boltzmann transport, 5 runs (13 atoms): from 3 s (9 bands, 50 irreducible k-points) to 37 s (10 bands, 2,317 irreducible k-points) on 4 vCPUs (AMD EPYC), summing to 55 s.", "BoltzTraP2, band interpolation and Boltzmann transport (13 atoms, 10 bands, 6,944 irreducible k-points): 5.9 min on 32 vCPUs (AMD EPYC).", "Together these used 5.7 vCPU-hours."]}}